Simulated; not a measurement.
{"series": "Wet etching by HF₂⁻, with 2 further water molecules: Si(OH)₃ bound to SiH₃ through a bridge", "what_changes": "the bridge", "about": "These values are gathered from the members' own records, and the series may have further members that aren't given here. A pair of members is compared in the methods that have both. The methods disagree on it if two put it in opposite orders, each by more than any stated margin, and it's otherwise too close to tell if one is within that margin. Signs are counted likewise. A percentage is null where the mean size is within the margin. Agreement between methods doesn't show that they're right.", "quantities": [{"quantity": "the free-energy barrier at 25 °C, in kJ/mol, as the largest rise from the separate reactants, their complex or an intermediate", "methods_and_checks": ["Each cluster is a free molecule, whose name gives the bond that breaks after a dash, or as atoms 1 and 2 of its SMILES, and one step's rate isn't a film's etch rate. The functionals' values are def2-TZVPD single points by PySCF 2.15.1, in SMD water unless another continuum is named, on B3LYP-D4's structures, which a learned potential proposed, and with B3LYP-D4's vibrations. Any CCSD(T) is Psi4 1.11's DLPNO, with MP2's correction to the basis limit and ωB97M-V's solvation. The separate reactants are the cluster alone, and the etchant with its waters, each at 1 mol/L but for water, which is pure. Every method's barrier is along the path whose top is the lowest found by ωB97M-V, though it may start from a minimum beside that path, and every method's highest free energy is on that same path, which needn't be the lowest by the other methods. These calculations missed their check against measurements. ωB97M-V's barriers are 13 kJ/mol (17%) off on average for molecules in water, and order 49 of 53 clearly different pairs rightly, but its differences are about as far off as the measured ones are large. Against films' etch rates it's 27 kJ/mol (30%) off for Si, Ge and their compounds, and 44 (54%) too low for metals' oxides. It orders only 24 of 35 clear pairs of films rightly, and wrongly makes nitride faster than silica in dilute HF, and Ge slower than Si in H₂O₂."], "members": [{"member": "Si(OH)₃–OSiH₃", "note": "Associative.", "ωB97M-V": 50.0, "PBE0-D3(BJ)": 55.2, "r²SCAN-D4": 46.8, "LC-ωPBE-D3(BJ)": 59.8, "CCSD(T)": 55.7, "ωB97M-V in C-PCM": 47.9}, {"member": "Si(OH)₃–NHSiH₃", "note": "Associative.", "ωB97M-V": 63.9, "PBE0-D3(BJ)": 58.6, "r²SCAN-D4": 49.6, "LC-ωPBE-D3(BJ)": 63.3, "CCSD(T)": 72.1, "ωB97M-V in C-PCM": 67.8}, {"member": "Si(OH)₃–CH₂SiH₃", "note": "Associative.", "ωB97M-V": 157.5, "PBE0-D3(BJ)": 154.4, "r²SCAN-D4": 145.8, "LC-ωPBE-D3(BJ)": 175.8, "CCSD(T)": 157.5, "ωB97M-V in C-PCM": 149.6}], "agreement": {"margin": 4.0, "all methods": {"on_each_member's_sign": {"agree": 3, "disagree": 0}, "on_each_pair's_order": {"agree": 2, "disagree": 0, "too_close_to_tell": 1}}, "PBE0-D3(BJ) against ωB97M-V": {"on_each_member's_sign": {"agree": 3, "disagree": 0}, "on_each_pair's_order": {"agree": 2, "disagree": 0, "too_close_to_tell": 1}, "mean_difference": -1.07, "mean_absolute_difference_as_percent_of_the_mean_size": 5.0, "mean_absolute_difference_in_changes_between_members_as_percent_of_their_mean_size": 9.8}, "r²SCAN-D4 against ωB97M-V": {"on_each_member's_sign": {"agree": 3, "disagree": 0}, "on_each_pair's_order": {"agree": 2, "disagree": 0, "too_close_to_tell": 1}, "mean_difference": -9.73, "mean_absolute_difference_as_percent_of_the_mean_size": 10.8, "mean_absolute_difference_in_changes_between_members_as_percent_of_their_mean_size": 10.3}, "LC-ωPBE-D3(BJ) against ωB97M-V": {"on_each_member's_sign": {"agree": 3, "disagree": 0}, "on_each_pair's_order": {"agree": 2, "disagree": 0, "too_close_to_tell": 1}, "mean_difference": 9.17, "mean_absolute_difference_as_percent_of_the_mean_size": 10.6, "mean_absolute_difference_in_changes_between_members_as_percent_of_their_mean_size": 17.6}, "CCSD(T) against ωB97M-V": {"on_each_member's_sign": {"agree": 3, "disagree": 0}, "on_each_pair's_order": {"agree": 3, "disagree": 0}, "mean_difference": 4.63, "mean_absolute_difference_as_percent_of_the_mean_size": 5.1, "mean_absolute_difference_in_changes_between_members_as_percent_of_their_mean_size": 7.6}, "ωB97M-V in C-PCM against ωB97M-V": {"on_each_member's_sign": {"agree": 3, "disagree": 0}, "on_each_pair's_order": {"agree": 3, "disagree": 0}, "mean_difference": -2.03, "mean_absolute_difference_as_percent_of_the_mean_size": 5.1, "mean_absolute_difference_in_changes_between_members_as_percent_of_their_mean_size": 11.0}}}, {"quantity": "the path's highest free energy above the separate reactants at 25 °C, in kJ/mol", "methods_and_checks": ["Each cluster is a free molecule, whose name gives the bond that breaks after a dash, or as atoms 1 and 2 of its SMILES, and one step's rate isn't a film's etch rate. The functionals' values are def2-TZVPD single points by PySCF 2.15.1, in SMD water unless another continuum is named, on B3LYP-D4's structures, which a learned potential proposed, and with B3LYP-D4's vibrations. Any CCSD(T) is Psi4 1.11's DLPNO, with MP2's correction to the basis limit and ωB97M-V's solvation. The separate reactants are the cluster alone, and the etchant with its waters, each at 1 mol/L but for water, which is pure. Every method's barrier is along the path whose top is the lowest found by ωB97M-V, though it may start from a minimum beside that path, and every method's highest free energy is on that same path, which needn't be the lowest by the other methods. These calculations missed their check against measurements. ωB97M-V's barriers are 13 kJ/mol (17%) off on average for molecules in water, and order 49 of 53 clearly different pairs rightly, but its differences are about as far off as the measured ones are large. Against films' etch rates it's 27 kJ/mol (30%) off for Si, Ge and their compounds, and 44 (54%) too low for metals' oxides. It orders only 24 of 35 clear pairs of films rightly, and wrongly makes nitride faster than silica in dilute HF, and Ge slower than Si in H₂O₂."], "members": [{"member": "Si(OH)₃–OSiH₃", "ωB97M-V": 50.0, "PBE0-D3(BJ)": 55.2, "r²SCAN-D4": 46.8, "LC-ωPBE-D3(BJ)": 59.8, "CCSD(T)": 55.7, "ωB97M-V in C-PCM": 47.9}, {"member": "Si(OH)₃–NHSiH₃", "ωB97M-V": 63.9, "PBE0-D3(BJ)": 58.6, "r²SCAN-D4": 49.6, "LC-ωPBE-D3(BJ)": 63.3, "CCSD(T)": 72.1, "ωB97M-V in C-PCM": 67.8}, {"member": "Si(OH)₃–CH₂SiH₃", "ωB97M-V": 157.5, "PBE0-D3(BJ)": 154.4, "r²SCAN-D4": 145.8, "LC-ωPBE-D3(BJ)": 175.8, "CCSD(T)": 157.5, "ωB97M-V in C-PCM": 149.6}], "agreement": {"margin": 4.0, "all methods": {"on_each_member's_sign": {"agree": 3, "disagree": 0}, "on_each_pair's_order": {"agree": 2, "disagree": 0, "too_close_to_tell": 1}}, "PBE0-D3(BJ) against ωB97M-V": {"on_each_member's_sign": {"agree": 3, "disagree": 0}, "on_each_pair's_order": {"agree": 2, "disagree": 0, "too_close_to_tell": 1}, "mean_difference": -1.07, "mean_absolute_difference_as_percent_of_the_mean_size": 5.0, "mean_absolute_difference_in_changes_between_members_as_percent_of_their_mean_size": 9.8}, "r²SCAN-D4 against ωB97M-V": {"on_each_member's_sign": {"agree": 3, "disagree": 0}, "on_each_pair's_order": {"agree": 2, "disagree": 0, "too_close_to_tell": 1}, "mean_difference": -9.73, "mean_absolute_difference_as_percent_of_the_mean_size": 10.8, "mean_absolute_difference_in_changes_between_members_as_percent_of_their_mean_size": 10.3}, "LC-ωPBE-D3(BJ) against ωB97M-V": {"on_each_member's_sign": {"agree": 3, "disagree": 0}, "on_each_pair's_order": {"agree": 2, "disagree": 0, "too_close_to_tell": 1}, "mean_difference": 9.17, "mean_absolute_difference_as_percent_of_the_mean_size": 10.6, "mean_absolute_difference_in_changes_between_members_as_percent_of_their_mean_size": 17.6}, "CCSD(T) against ωB97M-V": {"on_each_member's_sign": {"agree": 3, "disagree": 0}, "on_each_pair's_order": {"agree": 3, "disagree": 0}, "mean_difference": 4.63, "mean_absolute_difference_as_percent_of_the_mean_size": 5.1, "mean_absolute_difference_in_changes_between_members_as_percent_of_their_mean_size": 7.6}, "ωB97M-V in C-PCM against ωB97M-V": {"on_each_member's_sign": {"agree": 3, "disagree": 0}, "on_each_pair's_order": {"agree": 3, "disagree": 0}, "mean_difference": -2.03, "mean_absolute_difference_as_percent_of_the_mean_size": 5.1, "mean_absolute_difference_in_changes_between_members_as_percent_of_their_mean_size": 11.0}}}]}